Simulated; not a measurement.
{"reaction": "Ga(C2H5)3 + OH → Ga(CH3CH)(C2H5)2 + H2O", "what": "Abstraction in the gas: OH takes H from C.", "about": "One reaction of two uncharged molecules in the gas. The first is a precursor for atomic layer or chemical vapour deposition, a fragment of one or the product of its earlier exchanges, and the other a co-reactant, etchant, by-product or radical that it may meet. Such reactions run where doses overlap, and are only analogues of those on a surface. The reaction was listed by rule, so the same pair may react faster in another way, and its molecules may never have been made. Each is taken as a monomer, though some, such as BH3 and many of Al's, dimerise. Formulas show which atoms are joined, and no multiple bonds.", "method": {"program": "PySCF 2.15.1, in Gaussian basis sets with density fitting. Elements beyond Kr have scalar-relativistic core potentials, and lighter ones no relativity.", "search": "The learned potential OrbMol-v2 searched each molecule's shapes, conformers and spins. It sought the path from random guesses with the bonds half made, and by drawing the free molecules together, and followed each saddle down on both sides. Isomers of one complex are taken to interconvert freely.", "structures": "The lowest few forms of each molecule and the lowest path's saddles were relaxed in ωB97X-D3(BJ), in def2-TZVP with def2-SVP on C and H. So were that path's intermediates, and the reactants' complex and the deepest one where the potential binds them by over 34 kJ/mol, in one whole spin. That functional also gave the harmonic vibrations (by finite differences), the dipoles, the Mayer bond orders and the Hirshfeld charges, whose free atoms are spherical, spin-restricted Hartree–Fock ones.", "energies": "Single points on those structures in def2-TZVPD, with no counterpoise correction. ωB97M-V is the main method, and each molecule has the spin that is lowest in it. Open shells are unrestricted, and so is a singlet saddle, pair's complex or molecule with a partly filled d shell, where ωB97X-D3(BJ) finds that lower. Those states were tested for stability only in that functional, from which the others start. The d⁰ molecules of Cr, Ru and Os were tested too, unless a doubt says otherwise, but are taken as open shells only where all four functionals prefer that by 8 kJ/mol or more, since exact exchange favours it. Other singlet molecules are restricted and untested. r²SCAN has no exact exchange, and usually puts barriers too low. Spin–orbit coupling is left out, but for the levels of free O, OH and halogen atoms, which are from separate first-order PBE0 runs in our DFT code.", "thermal_terms": "Ideal gases at 1 bar, of rigid rotors with unscaled harmonic vibrations, each in one conformer. The entropy of modes under about 100 cm⁻¹ is damped by Grimme's formula. All the methods share these terms.", "rates": "Transition-state theory from the free reactants over each saddle, with Eckart's tunnelling. That is in series with their meeting, as hard spheres 5 Å across, and with the products' parting, by detailed balance with such a meeting (or for a single product, with its falling apart at kT/h). They're forward rates, in the limit of high pressure, with any complex in a steady state. An error of 10 kJ/mol changes one eightfold at 300 °C. The shared entropies' error can be tenfold too, and isn't in the spread."}, "known_errors": ["Against measurements on small molecules, ωB97M-V missed three of our five marks. Its reaction enthalpies are off by 7 kJ/mol on average (8%) in 27 cases with no transition metal, which passed, and by 20 (24%) in 14 with one, which missed. Its 16 rates of abstraction are off threefold on average, which passed. Its 12 other rates are off twentyfold, and their changes between like cases by 106%, which missed. The worst are its only two of transition metals: Ti(NMe2)4 with NH3 is ten million times too slow, for no known reason, and Fe(CO)4 with H2, which changes spin, 20,000 times too fast. Its 20 activation energies are off by 7 kJ/mol (42%), which missed. In that order CCSD(T), which lacks that Ti case, is off by 6%, 16%, elevenfold, eightfold and 21%. Four more cases have no calculated rate. Nearly all the rates are of silanes and germanes, and none is of Mo, W, Ru, Rh or Ir, nor of an exchange between centres, a silylation, an addition to an oxo or a transfer of O.", "In 47 random cases with a rate, most of them small, a separate search from other random starts gave one over ten times higher in 1 (2%), by 300,000 times, and over ten times lower in 2.", "DFT refines only the potential's lowest saddle for a stage, unless that fails. "], "molecules": {"Ga(C2H5)3": {"spin": "singlet", "reacting_bonds": ["C–H 1.11 Å, order 0.92"], "charges_e": ["Ga +0.50", "C -0.23"], "dipole_D": 0.0, "symmetry_number": 3}, "OH": {"spin": "doublet", "dipole_D": 1.75, "symmetry_number": 1}, "Ga(CH3CH)(C2H5)2": {"spin": "doublet", "charges_e": ["Ga +0.46"], "dipole_D": 0.57, "symmetry_number": 1}, "H2O": {"spin": "singlet", "reacting_bonds": ["O–H 0.96 Å, order 1.00"], "dipole_D": 2.05, "symmetry_number": 2}}, "reaction_enthalpy_at_298_K_kJ_mol": {"ωB97M-V": -98.5, "PW6B95-D3(BJ)": -99.6, "PBE0-D3(BJ)": -100.3, "r²SCAN-D4": -107.1, "range": "8.6 kJ/mol, 8% of their mean size", "signs": "agree"}, "of_which_zero_point_kJ_mol": 0.0, "reaction_entropy_at_298_K_J_mol_K": 15.9, "ωB97M-V_reaction_free_energy_at_1_bar_kJ_mol": {"100 °C": -104.6, "200 °C": -106.3, "300 °C": -108.1, "400 °C": -109.9}, "paths": [{"whole_spin": "doublet", "tries": 88, "path": "The lowest found. A lower one may exist.", "stages": [{"no_barrier": "On the potential the free reactants can fall together into the products' complex with no barrier. ωB97X-D3(BJ) single points at 18 places on that approach, from +3 to -132 kJ/mol over those molecules in their lowest spins, show none over 4 kJ/mol, though one between two of them wouldn't show, and that functional and basis tend to bind more than ωB97M-V does."}], "lowest_complexes_found": [{"what": "the reactants' complex", "enthalpy_over_the_free_reactants_at_298_K_kJ_mol": {"ωB97M-V": -190.4, "PW6B95-D3(BJ)": -195.1, "PBE0-D3(BJ)": -190.6, "r²SCAN-D4": -209.8, "range": "19.4 kJ/mol, 10% of their mean size", "signs": "agree"}, "entropy_at_298_K_J_mol_K": -125.5, "parting": ["C–H 1.10 Å, order 0.93"], "forming": ["O–H 3.12 Å, order 0.00"], "other_bonds_between_the_two": ["Ga–O 1.82 Å, order 1.08"], "charge_on_the_first_reactants_atoms_e": 0.29, "spin_on_them": 0.97}]}], "rates": {"no_saddle": "The methods enter only by the reaction's free energy, so their agreement says nothing of the rate's error.", "°C": [100, 200, 300, 400], "log10_rate_constant_cm3_per_molecule_and_s": {"hard spheres": [-9.2, -9.2, -9.2, -9.1]}, "ωB97M-V_log10_chance_per_collision": [0.0, 0.0, 0.0, 0.0], "ωB97M-V_limited_at_300_°C_by": "the reactants' meeting, so this is only a ceiling, and the need to line up can make the real rate far lower"}, "run_times": ["search over shapes, conformers and spins, with the learned potential OrbMol-v2, 4 runs (2 to 22 atoms): 9 to 76 s each on 4 vCPUs (AMD EPYC, Intel Xeon).", "ωB97X-D3(BJ) relaxations and vibrations, and single points in four functionals, in PySCF, 2 runs (21 to 22 atoms): 920 to 1,162 s each on 8 vCPUs (AMD EPYC).", "ωB97X-D3(BJ) relaxations and vibrations, and single points in four functionals, in PySCF, 2 runs (2 to 3 atoms): 7 to 18 s each on 4 vCPUs (AMD EPYC).", "search for a reaction's path, with the learned potential OrbMol-v2 (24 atoms): 616 s on 16 vCPUs (AMD EPYC).", "ωB97X-D3(BJ) single points along a path, in PySCF (24 atoms): 1,672 s on 8 vCPUs (AMD EPYC).", "ωB97X-D3(BJ) relaxation of a complex, its vibrations, and single points in four functionals, in PySCF (24 atoms): 2,082 s on 8 vCPUs (AMD EPYC)."]}